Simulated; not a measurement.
{"material": "One layer of GaS on one polar layer of CuGaP₂Se₆, in both of its polarities", "series": ["One layer of a semiconductor on one of CuGaP₂Se₆: the semiconductor, and with it the polar layer's strain changes", "One layer of GaS on one polar layer: the polar layer, and with it that layer's strain changes"], "method": "Plane-wave PAW DFT in VASP, with static nuclei and a dipole correction, for a free-standing stack. It's relaxed in r²SCAN+rVV10 at 600 eV and 6×6 k-points, and again in each of rev-vdW-DF2 and optB86b-vdW, on that method's own lattice. The cell has √3×√3 of the semiconductor, on its own lattice, over 1×1 of the polar layer, which is strained to fit it. Their lattices are 30° apart. HSE06-D3(BJ) gives single points on the r²SCAN+rVV10 structures, at 450 eV and 3×3 k-points. Levels are generalised Kohn–Sham ones, on the mesh and the lines of symmetry, or for HSE06 on its mesh and at the main method's edges and valleys. Spin–orbit coupling is left out unless it's named, and starts with spin were tried in r²SCAN+rVV10. Each layer's type of structure is assumed, and it may never have been made in that form. In each polarity, every registry in which the layers share a threefold axis was roughly relaxed in rev-vdW-DF2, with the semiconductor as it is and turned by 60°, and all methods take the lowest. No lower symmetry was tried. The FFT grids are set by hand, so that compared runs share them, and VASP warns wherever one is under its accurate size.", "definitions": "The binding energy is against the layers alone on the same lattice, per area of one interface, and a spacing is between the facing planes of atoms. The potential's step is the electrostatic potential in the vacuum above less that below, and so is positive where the dipole points up. An electron's vacuum level is that much higher below than above. The polarisation is the dipole per area, which is ε₀ times the step. The moved electrons are those that cross the middle of a gap as the layers are put together. A layer's edge is its highest filled or lowest empty state that lies mostly on its atoms, and is null if under 70% of that state does, if it may be a nearly free state, if the filled and empty bands cross, or if none was among the calculated bands.", "known_errors": ["These junctions weren't checked against measurements. The polar layer's strain moves its band edges, and a real junction would have a moiré in its place.", "These methods' gaps, HSE06's included, are usually under a free layer's quasiparticle gap, so they can close the gap, and move charge across it, where a real junction wouldn't."], "doubts": ["HSE06-D3(BJ)'s energy between the polarities is probably too large. In the first four junctions with Cu it was about twice r²SCAN+rVV10's, and nearly all from D3's pairwise term.", "Some of these results are doubtful; see the notes after them."], "layers_from_the_bottom": [{"layer": "CuGaP₂Se₆", "structure": "of CuInP₂S₆'s type", "r²SCAN+rVV10": {"own_lattice_constant_A": 6.317, "strain_percent": -1.94, "size_of_its_own_step_V": 0.356}}, {"layer": "GaS", "structure": "of GaSe's type", "r²SCAN+rVV10": {"own_lattice_constant_A": 3.576, "strain_percent": 0.0, "size_of_its_own_step_V": 0.0}}], "polarities": {"its dipole towards the semiconductor, which lies on its side with the Cu": {"spacing_A": {"r²SCAN+rVV10": 3.26}, "potential's_step_V": {"r²SCAN+rVV10": 0.309, "HSE06-D3(BJ)": 0.313}, "electrons_moved_up_to_the_semiconductor_1e12_per_cm2": {"r²SCAN+rVV10": [2.18]}, "gap_eV": {"r²SCAN+rVV10": 1.35, "HSE06": 1.985}, "valence_and_conduction_edges_against_the_vacuum_above_eV": {"r²SCAN+rVV10": [-5.453, -4.103], "HSE06": [-5.86, -3.875]}, "their_places_in_the_common_cell's_folded_zone": {"r²SCAN+rVV10": ["Γ, with 100% and 0% on the layers from the bottom", "Γ, with 92% and 8% on the layers from the bottom"], "HSE06": ["Γ, with 100% and 0% on the layers from the bottom", "Γ, with 92% and 8% on the layers from the bottom"]}, "alignment": {"r²SCAN+rVV10": "straddling, with the valence edge on the polar layer and the conduction edge on the polar layer", "HSE06": "straddling, with the valence edge on the polar layer and the conduction edge on the polar layer"}, "semiconductor's_valence_and_conduction_edges_over_the_polar_layer's_eV": {"r²SCAN+rVV10": [null, 0.344], "HSE06": [-0.857, 0.285]}, "semiconductor's_edges_against_the_vacuum_below_the_polar_layer_eV": {"r²SCAN+rVV10": [null, -4.068], "HSE06": [-7.029, -3.902]}}, "its dipole away from the semiconductor, which lies on its side without the Cu": {"spacing_A": {"r²SCAN+rVV10": 3.28}, "potential's_step_V": {"r²SCAN+rVV10": -0.37, "HSE06-D3(BJ)": -0.362}, "electrons_moved_up_to_the_semiconductor_1e12_per_cm2": {"r²SCAN+rVV10": [1.13]}, "gap_eV": {"r²SCAN+rVV10": 1.317, "HSE06": 1.97}, "valence_and_conduction_edges_against_the_vacuum_above_eV": {"r²SCAN+rVV10": [-5.736, -4.418], "HSE06": [-6.158, -4.189]}, "their_places_in_the_common_cell's_folded_zone": {"r²SCAN+rVV10": ["Γ, with 100% and 0% on the layers from the bottom", "Γ, with 96% and 4% on the layers from the bottom"], "HSE06": ["Γ, with 100% and 0% on the layers from the bottom", "Γ, with 96% and 4% on the layers from the bottom"]}, "alignment": {"r²SCAN+rVV10": "straddling, with the valence edge on the polar layer and the conduction edge on the polar layer", "HSE06": "straddling, with the valence edge on the polar layer and the conduction edge on the polar layer"}, "semiconductor's_valence_and_conduction_edges_over_the_polar_layer's_eV": {"r²SCAN+rVV10": [null, 0.724], "HSE06": [-0.529, null]}, "semiconductor's_edges_against_the_vacuum_below_the_polar_layer_eV": {"r²SCAN+rVV10": [null, -3.324], "HSE06": [-6.325, null]}}}, "changes_as_the_dipole_turns_towards_the_semiconductor": {"energy_meV_per_A2": {"r²SCAN+rVV10": -0.96, "HSE06-D3(BJ)": -2.37}, "methods_agree_on_the_lower_polarity": "yes", "potential's_step_V": {"r²SCAN+rVV10": 0.679, "HSE06-D3(BJ)": 0.675}, "mean_electrostatic_potential_at_the_semiconductor's_atoms_over_the_polar_layer's_V": {"r²SCAN+rVV10": 0.316, "HSE06": 0.315}, "semiconductor's_valence_edge_over_the_polar_layer's_eV": {"HSE06": -0.327}, "semiconductor's_conduction_edge_over_the_polar_layer's_eV": {"r²SCAN+rVV10": -0.38}}, "r²SCAN+rVV10_structure_with_the_dipole_towards_the_semiconductor": {"cell_A": [[5.3645, -3.0972, 0.0], [5.3645, 3.0972, 0.0], [0.0, 0.0, 26.0]], "fractional_positions": {"Cu": "0.0000 0.0000 0.3947", "Ga": "0.3333 0.3333 0.3391; 0.0000 0.0000 0.5815; 0.0000 0.0000 0.6752; 0.3333 0.3333 0.5809; 0.3333 0.3333 0.6748; 0.6667 0.6667 0.5811; 0.6667 0.6667 0.6749", "P": "0.6667 0.6667 0.3901; 0.6667 0.6667 0.3045", "Se": "0.6245 0.0262 0.4143; 0.3259 0.0049 0.2827; 0.3494 0.6245 0.4143; 0.6692 0.3259 0.2827; 0.0262 0.3494 0.4143; 0.0049 0.6692 0.2827", "S": "0.3325 0.9996 0.5398; 0.3337 0.0001 0.7164; 0.6679 0.3325 0.5398; 0.6662 0.3337 0.7164; 0.9996 0.6679 0.5398; 0.0001 0.6662 0.7164"}}, "notes_on_the_results": {"doubts": ["In optB86b-vdW the polar layer doesn't keep both polarities, so that method's values are left out."]}, "run_times": ["r²SCAN+rVV10 relaxation in VASP, 2 runs (4 atoms): 421 to 464 s each on 8 vCPUs (AMD EPYC).", "r²SCAN+rVV10 relaxation in VASP, 3 runs (10 atoms): 1,355 to 1,694 s each on 16 vCPUs (AMD EPYC, Intel Xeon).", "rev-vdW-DF2 relaxation in VASP (4 atoms): 238 s on 8 vCPUs (Intel Xeon).", "rev-vdW-DF2 relaxation in VASP, 2 runs (10 atoms): 881 to 1,267 s each on 16 vCPUs (AMD EPYC).", "rev-vdW-DF2 relaxation in VASP, 14 runs (22 atoms): 253 to 1,811 s each on 32 vCPUs (AMD EPYC, Intel Xeon).", "r²SCAN+rVV10 relaxation in VASP, 3 runs (22 atoms): 728 to 1,941 s each on 32 vCPUs (AMD EPYC, Intel Xeon).", "r²SCAN+rVV10 single point and bands in VASP, 2 runs (22 atoms): 1,244 to 1,455 s each on 32 vCPUs (AMD EPYC).", "r²SCAN+rVV10 single points in VASP (12 atoms): 1,041 s on 16 vCPUs (AMD EPYC).", "rev-vdW-DF2 single point and bands in VASP, 2 runs (22 atoms): 588 to 761 s each on 32 vCPUs (AMD EPYC).", "rev-vdW-DF2 single point and bands with spin–orbit coupling in VASP, 2 runs (22 atoms): 2,939 to 5,913 s each on 32 vCPUs (AMD EPYC).", "rev-vdW-DF2 single points in VASP (12 atoms): 379 s on 8 vCPUs (AMD EPYC).", "optB86b-vdW relaxation in VASP (4 atoms): 241 s on 8 vCPUs (AMD EPYC).", "optB86b-vdW relaxation in VASP, 3 runs (10 atoms): 232 to 1,822 s each on 16 vCPUs (AMD EPYC).", "optB86b-vdW relaxation in VASP, 2 runs (22 atoms): 584 to 590 s each on 32 vCPUs (AMD EPYC).", "optB86b-vdW single point and bands in VASP, 2 runs (22 atoms): 542 to 1,390 s each on 32 vCPUs (AMD EPYC).", "optB86b-vdW single points in VASP (12 atoms): 330 s on 8 vCPUs (AMD EPYC).", "r²SCAN+rVV10 single points with spin in VASP, 2 runs (22 atoms): 1,305 to 1,750 s each on 32 vCPUs (AMD EPYC).", "r²SCAN+rVV10 single points of the layers, together and alone, in VASP, 2 runs (22 atoms): 805 to 905 s each on 32 vCPUs (AMD EPYC).", "HSE06-D3(BJ) single point in VASP, 2 runs (22 atoms): 1,647 to 2,321 s each on 32 vCPUs (AMD EPYC)."]}